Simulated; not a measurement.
{"formula": "CaGe2P2", "space_group": "P4_2mc", "property": "effective masses", "method": {"name": "r²SCAN without spin–orbit coupling or phonons, as the bare bands' conductivity masses, averaged over each edge's carriers at 300 K", "program": "The DFT code and BoltzTraP2 26.3.1"}, "notes": ["A carrier's mass is the harmonic mean over directions.", "The distance to the next band is the least at one k-point, among the states within 0.1 eV of the edge.", "Coordinates of k are in the reciprocal axes of the conventional cell."], "caution": "Some of these results are doubtful; see the notes after them.", "structure": {"cell": {"a": 7.413, "c": 8.139}, "sites": [["Ca", "2a", 0, 0, 0], ["Ca", "2c", 0, 0.5, 0.0409], ["Ge", "4e", 0.165, 0.5, 0.6284], ["Ge", "4e", 0.3284, 0.5, 0.3721], ["P", "8f", 0.2263, 0.2361, 0.7673]], "relaxed_in": "r²SCAN", "starting_structure": "a guess, made by putting other elements into another crystal's structure, and relaxing or resizing it with learned potentials"}, "values": {"electron_mass_mₑ": 0.43, "electron_masses_by_direction_mₑ": {"in the ab plane": 0.3, "along c": 3.0}, "electron_density_of_states_mass_mₑ": 1.2, "effective_density_of_conduction_states_at_300_K_per_cm3": 3.3e+19, "conduction_bottom_at": "near k = (0.5, 0, 0.43)", "distance_to_the_next_conduction_band_eV": 0.2, "hole_mass_mₑ": 0.34, "hole_masses_by_direction_mₑ": {"in the ab plane": 0.33, "along c": 0.35}, "hole_density_of_states_mass_mₑ": 0.32, "effective_density_of_valence_states_at_300_K_per_cm3": 4.6e+18, "valence_top_at": "Γ", "distance_to_the_next_valence_band_eV": 1.03}, "ground_state": {"method": "r²SCAN", "program": "dft", "energy_above_hull_meV_per_atom": 94, "magnetic_order": "none"}, "notes_on_the_results": {"notes": ["The gap of these bands, 0.46 eV, is well under HSE06's with spin–orbit coupling, 0.81, so their edges may be other states than the real ones, or have other shapes.", "The remaining notes are on the crystal's structure and ground state.", "In r²SCAN, a gap as narrow as this crystal's is often half the real one, or less."], "on_the_method": {"known_error": "These bands' gap is far from HSE06's, which our tests don't cover, and a light band's mass can then be off by a factor of two or more."}}, "run_times": {"this_property": ["r²SCAN single point with band energies, 6 runs (20 atoms, 54 k-points): from 16 s (bands at 24 k-points) to 61 s (bands at 320 k-points) on 16 vCPUs (AMD EPYC), summing to 3.9 min.", "r²SCAN single point with band energies (20 atoms, 54 k-points, bands at 1 k-point): 58 s on 4 vCPUs (Intel Xeon).", "BoltzTraP2, band interpolation and Boltzmann transport (20 atoms, 3 bands, 594 irreducible k-points): 7 s on 4 vCPUs (Intel Xeon).", "Together these used 67 vCPU-minutes."]}}